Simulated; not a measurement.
{"series": "Adsorption of BuSH on monoclinic HfO₂(-111)", "what_changes": "how the surface is ended", "about": "These values are gathered from the members' own records, and the series may have further members that aren't given here. A pair of members is compared in the methods that have both. The methods disagree on it if two put it in opposite orders, each by more than any stated margin, and it's otherwise too close to tell if one is within that margin. Signs are counted likewise. A percentage is null where the mean size is within the margin. Agreement between methods doesn't show that they're right.", "quantities": [{"quantity": "adsorption energy, in eV", "methods_and_checks": ["Plane-wave PAW DFT, with one adsorbate in a periodic slab's cell. A learned potential proposed the poses, r²SCAN+rVV10 relaxed the best, and the other functionals took its lowest structure, which they relaxed again on metals and left as it was elsewhere, so another form may be lower in them. Each value is for the lowest structure found in which the adsorbate stays whole, counted from the clean slab and the free adsorbate, and is negative for binding. A member that reacted in every start, or in effect in its lowest structure, is missing. Reactions weren't searched for and no barrier was calculated, so a member with no remark on a lower product may be only metastable too. Members can also differ in their cell, as each one's coverage shows, and unlike surfaces in their slab's thickness and in how fully they're ended."], "members": [{"member": "bare monoclinic HfO₂(-111)", "note": "0.8 per nm²; S bonded to the surface's Hf at 2.78 Å, hydrogen-bonded; its class is unchecked against measurements", "r²SCAN+rVV10": -1.34, "rev-vdW-DF2": -1.16, "RPBE-D3": -1.15, "HSE06-D3": -1.45, "ωB97M-V": -1.33}, {"member": "fluorinated monoclinic HfO₂(-111), with 18.3 F per nm²", "note": "0.8 per nm²; S bonded to the surface's Hf at 2.90 Å, with 1 Hf–F bond of the slab opened; counted from a metastable form of the clean slab; its class is unchecked against measurements", "r²SCAN+rVV10": -1.04, "rev-vdW-DF2": -0.84, "RPBE-D3": -0.72, "HSE06-D3": -1.14, "ωB97M-V": -1.03}, {"member": "hydroxylated monoclinic HfO₂(-111), with 2.3 terminal OH and 2.3 bridging OH per nm²", "note": "0.8 per nm²; S bonded to the surface's Hf at 2.85 Å, hydrogen-bonded; its class is unchecked against measurements", "r²SCAN+rVV10": -1.26, "rev-vdW-DF2": -1.06, "RPBE-D3": -1.09, "HSE06-D3": -1.35, "ωB97M-V": -1.27}], "agreement": {"margin": 0.05, "all methods": {"on_each_member's_sign": {"agree": 3, "disagree": 0}, "on_each_pair's_order": {"agree": 3, "disagree": 0}}, "rev-vdW-DF2 against r²SCAN+rVV10": {"on_each_member's_sign": {"agree": 3, "disagree": 0}, "on_each_pair's_order": {"agree": 3, "disagree": 0}, "mean_difference": 0.193, "mean_absolute_difference_as_percent_of_the_mean_size": 15.9, "mean_absolute_difference_in_changes_between_members_as_percent_of_their_mean_size": 6.7}, "RPBE-D3 against r²SCAN+rVV10": {"on_each_member's_sign": {"agree": 3, "disagree": 0}, "on_each_pair's_order": {"agree": 3, "disagree": 0}, "mean_difference": 0.227, "mean_absolute_difference_as_percent_of_the_mean_size": 18.7, "mean_absolute_difference_in_changes_between_members_as_percent_of_their_mean_size": 50.0}, "HSE06-D3 against r²SCAN+rVV10": {"on_each_member's_sign": {"agree": 3, "disagree": 0}, "on_each_pair's_order": {"agree": 3, "disagree": 0}, "mean_difference": -0.1, "mean_absolute_difference_as_percent_of_the_mean_size": 8.2, "mean_absolute_difference_in_changes_between_members_as_percent_of_their_mean_size": 6.7}, "ωB97M-V against r²SCAN+rVV10": {"on_each_member's_sign": {"agree": 3, "disagree": 0}, "on_each_pair's_order": {"agree": 3, "disagree": 0}, "mean_difference": 0.00333, "mean_absolute_difference_as_percent_of_the_mean_size": 0.8, "mean_absolute_difference_in_changes_between_members_as_percent_of_their_mean_size": 6.7}}}]}